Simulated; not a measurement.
{"formula": "V3InC", "space_group": "Cmcm", "property": "altermagnetism and spin splitting", "method": {"name": "r²SCAN", "program": "dft", "known_error": "Its classing of a given order agreed with a second analysis for all 137 antiferromagnets in our tests, so it is as sure as the calculated order and structure."}, "notes": ["In the calculated order, spins are opposed in all of the V2–V2 pairs at 2.58 Å and in none of the V1–V2 pairs at 2.74 Å. An element's sites are numbered as they come in the structure. The real crystal's pattern can be another.", "The remaining notes are on the crystal's structure and ground state.", "r²SCAN can give a metal moments that are too large, or that the real one lacks, and can choose the wrong order."], "values": {"is_altermagnet": false, "largest_spin_moment_within_a_sphere_μB": 0.68}, "structure": {"cell": {"a": 3.009, "b": 11.046, "c": 8.23}, "sites": [["V", "4c", 0, 0.0198, 0.25], ["V", "8f", 0, 0.3868, 0.0375], ["In", "4c", 0, 0.741, 0.25], ["C", "4a", 0, 0, 0]], "relaxed_in": "r²SCAN", "starting_structure": "a guess, made by putting other elements into a known structure and scaling its cell"}, "ground_state": {"method": "r²SCAN", "program": "dft", "energy_above_hull_meV_per_atom": 94, "magnetic_order": "antiferromagnetic"}, "notes_on_the_results": {"notes": ["It isn't an altermagnet, since a translation takes one spin's atoms to the other's, which makes the two spins' bands the same at every k-point. None of the orders that were searched is one."]}}